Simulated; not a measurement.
{"subject": "Diffusion of O along the Σ13 (510)[001] symmetric tilt boundary of Cu (fcc)", "series": ["Solutes and the host's own atoms diffusing along the Σ13 (510)[001] symmetric tilt boundary of Cu (fcc), in which the moving element changes", "Diffusion of O along grain boundaries of Cu (fcc), in which the boundary changes", "Diffusion of O along the Σ13 (510)[001] symmetric tilt boundary of metals, in which the host changes"], "method": "Plane-wave PAW r²SCAN, at a cutoff of 540 eV, with no spin–orbit coupling, zero-point energy, tunnelling or entropy. The periodic cell has 204 sites and one defect, 9.1 Å from its images. Its size is fixed, as are the atoms at its second boundary, 12.1 Å away. The perfect crystal's cell has 108 sites, and meshes that are about as dense. A learned potential proposed the defect's forms and the hops between them, some of several atoms at once, within about 4.5 Å of the boundary. An optimiser of ours then relaxed on r²SCAN's forces the forms that might be lowest, and the forms and saddles of the lowest routes, aiming at 0.03 eV/Å, on 4 k-points and with a Gaussian smearing of 0.25 eV. Those runs had no spin. For some lesser hop it found only a path that stays under the route's top, and no saddle. Hops in which atoms pass from site to site in a ring round the cell were left out. Each relaxed hop was traced from end to end, in steps that move no atom by more than about 1 Å, so a short one may have no points but its ends and its top. No frequencies were calculated. Each energy is a single point on 25 k-points, with a search for lower electronic states, extrapolated from a smearing of 0.15 eV. There the program solves a few k-points and interpolates to the rest, and the search's trials take a coarser mesh. The other methods are such single points on r²SCAN's deciding structures, on 25 k-points, scaled to their own volume of Cu: PBEsol (510 eV, lengths × 0.9964) and RPBE (510 eV, lengths × 1.0269). Lengths, charges and moments are r²SCAN's. A route is a chain of hops that carries O on without end, at least partly along the named direction, and its migration barrier is its highest point over that defect's lowest form. Each activation energy counts from the lowest state in its own cell, so where the boundary binds the mover it can have a higher one than the crystal and still carry more. An activation energy adds the cost of forming that defect from the lowest state of O in the same cell, with the host's atoms taken from or given to the perfect crystal. O was made to travel only as an interstitial.", "known_errors": "In random cases without a gap, a second search, twice as hard and on another potential, changed the easiest direction's value by 0.03 eV on average (2% of the mean value), and by over 0.1 eV in 4 of 32, and the other direction's by 0.02 eV on average (1% of the mean value), and by over 0.1 eV in 3 of 32. In tests, mostly of metals' grain boundaries, a new search in a cell of about twice the area changed the easiest direction's value by 0.15 eV on average (8% of the mean value), and by over 0.1 eV in 7 of 12, and the other direction's by 0.13 eV on average (6% of the mean value), and by over 0.1 eV in 3 of 11. One ordered boundary or interface at 0 K isn't a real one, which is more disordered and has many routes.", "lab_check": "This sort missed its lab check, of activation energies in metals. Differences between guests in one metal were off by 0.41 eV, or 148% of their measured size. Differences between metals' self-diffusion were off by 0.50 eV, or 54% of their measured size. Most guests' measurements are of the triple product, which includes segregation, and were compared with the route's top over the guest in the perfect crystal. The median of three of our higher-energy boundaries stood for a polycrystal. Each was taken in its easiest direction, though a real polycrystal needs the harder ones too.", "clean_boundary": {"method": "r²SCAN", "crystal": "fcc", "sigma": 13, "disorientation_deg": 22.62, "energy_J_m2": 0.942, "excess_volume_A": 0.22, "work_of_separation_J_m2": 2.78, "roomiest_hole_radius_A": 2.04, "roomiest_hole_radius_in_the_bulk_A": 1.79, "repeat_in_coincidence_cells": 1, "found_by": "A search of 1,031 trials on interatomic potentials, ranked by the learned PET-MAD, varied the grains' slide, the boundary's number of atoms and its repeat, at the crystal's composition. r²SCAN relaxed the lowest candidates, and this is the lowest of those that ended soundly, or the simplest that ties with it. Another form lies within 3% of its energy."}, "in_the_perfect_crystal": [{"defect": "O on a site", "searched": {"PET-MAD": {"starts": 5, "forms": 1}, "r²SCAN": {"forms": 1}}, "forms": [{"form": "A", "O": {"neighbours_A": {"Cu": [2.0, 2.0, 2.0, 2.0]}, "next_atom_beyond_those_A": 2.66, "Voronoi_volume_A3": 10.8, "from_the_nearest_Cu_site_A": 0.98, "Bader_charge_e": -1.06}, "over_the_lowest_form_eV": {"r²SCAN": 0.0}}], "lowest_form_over_the_lowest_state_of_O_here_eV": {"r²SCAN": 0.28, "PBEsol": 0.25, "RPBE": 0.21}}, {"defect": "O as an interstitial", "searched": {"PET-MAD": {"starts": 23, "forms": 2, "paths": 8}, "r²SCAN": {"forms": 2, "paths": 1}}, "forms": [{"form": "A", "O": {"neighbours_A": {"Cu": [1.96, 1.96, 1.96, 1.97, 1.97, 1.97]}, "next_atom_beyond_those_A": 3.13, "Voronoi_volume_A3": 7.6, "Bader_charge_e": -1.17}, "over_the_lowest_form_eV": {"r²SCAN": 0.0}}, {"form": "B", "O": {"neighbours_A": {"Cu": [1.85, 1.85, 1.85, 1.85]}, "next_atom_beyond_those_A": 2.99, "Voronoi_volume_A3": 9.1, "Bader_charge_e": -1.09}, "over_the_lowest_form_eV": {"r²SCAN": 0.46}}], "lowest_form_over_the_lowest_state_of_O_here_eV": {"r²SCAN": 0.0, "PBEsol": 0.0, "RPBE": 0.0}, "main_hops": [{"hop": 1, "between_forms": ["A", "B"], "atoms_that_move_A": [["O", 1.54]], "O_at_the_top": {"neighbours_A": {"Cu": [1.84, 1.84, 1.85, 2.1]}, "next_atom_beyond_those_A": 2.49, "Voronoi_volume_A3": 8.6, "Bader_charge_e": -1.1}, "top_over_its_two_ends_eV": {"r²SCAN": [0.59, 0.14]}, "top_over_the_lowest_form_eV": {"r²SCAN": 0.59}}], "lowest_route_in_any_direction": {"hops_in_a_repeat": 2, "repeat_A": 2.53, "highest_hop": 1, "migration_barrier_eV": {"r²SCAN": 0.59, "PBEsol": 0.57, "RPBE": 0.47}}}], "at_the_boundary": [{"defect": "O on a site", "searched": {"PET-MAD": {"starts": 31, "forms": 17}, "r²SCAN": {"forms": 3}}, "forms": [{"form": "A", "O": {"height_A": 0.35, "neighbours_A": {"Cu": [1.96, 1.98, 2.05, 2.05, 2.06]}, "next_atom_beyond_those_A": 2.78, "Voronoi_volume_A3": 10.6, "from_the_nearest_Cu_site_A": 1.67, "Bader_charge_e": -1.14}, "over_the_lowest_form_eV": {"r²SCAN": 0.0}}], "lowest_form_over_the_lowest_state_of_O_here_eV": {"r²SCAN": 0.23, "PBEsol": 0.25, "RPBE": 0.16}}, {"defect": "O as an interstitial", "searched": {"PET-MAD": {"starts": 86, "forms": 35, "paths": 232}, "r²SCAN": {"forms": 8, "paths": 7, "further_tops_looked_at": 17}}, "forms": [{"form": "A", "O": {"height_A": 0.25, "neighbours_A": {"Cu": [1.94, 2.03, 2.07, 2.07, 2.08, 2.17]}, "next_atom_beyond_those_A": 2.71, "Voronoi_volume_A3": 8.9, "Bader_charge_e": -1.16}, "over_the_lowest_form_eV": {"r²SCAN": 0.0}}, {"form": "B", "O": {"height_A": 0.89, "neighbours_A": {"Cu": [1.92, 1.92, 1.96, 2.12, 2.15]}, "next_atom_beyond_those_A": 2.81, "Voronoi_volume_A3": 9.8, "Bader_charge_e": -1.12}, "over_the_lowest_form_eV": {"r²SCAN": 0.28}}, {"form": "C", "O": {"height_A": 1.43, "neighbours_A": {"Cu": [1.97, 2.05, 2.06, 2.07, 2.07]}, "next_atom_beyond_those_A": 2.58, "Voronoi_volume_A3": 9.4, "Bader_charge_e": -1.11}, "over_the_lowest_form_eV": {"r²SCAN": 0.29}}, {"form": "D", "O": {"height_A": 1.71, "neighbours_A": {"Cu": [1.98, 2.01, 2.03, 2.07, 2.24, 2.37]}, "next_atom_beyond_those_A": 2.65, "Voronoi_volume_A3": 9.5, "Bader_charge_e": -1.1}, "host_atoms_well_off_their_sites": 2, "over_the_lowest_form_eV": {"r²SCAN": 0.89}}, {"form": "E", "O": {"height_A": 1.66, "neighbours_A": {"Cu": [2.01, 2.03, 2.12, 2.14, 2.15, 2.22]}, "next_atom_beyond_those_A": 2.68, "Voronoi_volume_A3": 9.3, "Bader_charge_e": -1.09}, "host_atoms_well_off_their_sites": 1, "over_the_lowest_form_eV": {"r²SCAN": 0.97}}, {"form": "F", "O": {"height_A": 3.13, "neighbours_A": {"Cu": [1.95, 1.97, 2.01, 2.02, 2.03]}, "next_atom_beyond_those_A": 2.59, "Voronoi_volume_A3": 8.6, "Bader_charge_e": -1.12}, "over_the_lowest_form_eV": {"r²SCAN": 1.12}}, {"form": "G", "O": {"height_A": 1.94, "neighbours_A": {"Cu": [1.95, 1.98, 1.99, 1.99, 2.01]}, "next_atom_beyond_those_A": 2.75, "Voronoi_volume_A3": 9.0, "Bader_charge_e": -1.11}, "host_atoms_well_off_their_sites": 1, "over_the_lowest_form_eV": {"r²SCAN": 1.18}}], "lowest_form_over_the_lowest_state_of_O_here_eV": {"r²SCAN": 0.0, "PBEsol": 0.0, "RPBE": 0.0}, "main_hops": [{"hop": 1, "between_forms": ["A", "B"], "atoms_that_move_A": [["O", 1.16]], "O_at_the_top": {"height_A": 0.89, "neighbours_A": {"Cu": [1.92, 1.92, 1.96, 2.12, 2.15]}, "next_atom_beyond_those_A": 2.81, "Voronoi_volume_A3": 9.8, "Bader_charge_e": -1.12}, "top": "Its higher end, as no barrier was found between the two.", "top_over_its_two_ends_eV": {"r²SCAN": [0.28, 0.0]}, "top_over_the_lowest_form_eV": {"r²SCAN": 0.28}}, {"hop": 2, "between_forms": ["B", "C"], "atoms_that_move_A": [["O", 1.17]], "O_at_the_top": {"height_A": 1.17, "neighbours_A": {"Cu": [1.92, 1.92, 2.12, 2.15, 2.24, 2.34]}, "next_atom_beyond_those_A": 2.75, "Voronoi_volume_A3": 9.6, "Bader_charge_e": -1.11}, "top_over_its_two_ends_eV": {"r²SCAN": [0.1, 0.1]}, "top_over_the_lowest_form_eV": {"r²SCAN": 0.38}}, {"hop": 3, "between_forms": ["G", "E"], "atoms_that_move_A": [["O", 1.91], ["Cu", 1.27]], "O_at_the_top": {"height_A": 1.79, "neighbours_A": {"Cu": [1.94, 1.96, 1.96, 1.96, 2.04, 2.13]}, "next_atom_beyond_those_A": 3.02, "Voronoi_volume_A3": 8.0, "Bader_charge_e": -1.15}, "top_over_its_two_ends_eV": {"r²SCAN": [0.08, 0.29]}, "top_over_the_lowest_form_eV": {"r²SCAN": 1.26}}, {"hop": 4, "between_forms": ["D", "E"], "atoms_that_move_A": [["O", 2.74], ["Cu", 1.44]], "O_at_the_top": {"height_A": 1.74, "neighbours_A": {"Cu": [1.91, 1.92, 2.01, 2.07, 2.26]}, "next_atom_beyond_those_A": 2.76, "Voronoi_volume_A3": 9.9, "Bader_charge_e": -1.08}, "top_over_its_two_ends_eV": {"r²SCAN": [0.38, 0.31]}, "top_over_the_lowest_form_eV": {"r²SCAN": 1.27}}, {"hop": 5, "between_forms": ["F", "G"], "atoms_that_move_A": [["O", 1.39]], "O_at_the_top": {"height_A": 2.41, "neighbours_A": {"Cu": [1.92, 1.93, 2.01, 2.15, 2.25]}, "next_atom_beyond_those_A": 2.5, "Voronoi_volume_A3": 9.1, "Bader_charge_e": -1.1}, "top_over_its_two_ends_eV": {"r²SCAN": [0.19, 0.13]}, "top_over_the_lowest_form_eV": {"r²SCAN": 1.31}}, {"hop": 6, "between_forms": ["F", "C"], "atoms_that_move_A": [["O", 2.85], ["Cu", 0.82]], "O_at_the_top": {"height_A": 2.83, "neighbours_A": {"Cu": [1.86, 1.87, 1.9, 1.9]}, "next_atom_beyond_those_A": 2.58, "Voronoi_volume_A3": 9.3, "Bader_charge_e": -1.1}, "top_over_its_two_ends_eV": {"r²SCAN": [0.36, 1.19]}, "top_over_the_lowest_form_eV": {"r²SCAN": 1.48}}], "lowest_route_along_[001]": {"hops_in_a_repeat": 4, "repeat_A": {"[001]": 3.58, "[1-50]": 0.0}, "highest_hop": 2, "migration_barrier_eV": {"r²SCAN": 0.38, "PBEsol": 0.33, "RPBE": 0.31}}, "lowest_route_along_[1-50]": {"hops_in_a_repeat": 6, "repeat_A": {"[001]": 0.0, "[1-50]": 9.12}, "highest_hop": 6, "migration_barrier_eV": {"r²SCAN": 1.48, "PBEsol": 1.44, "RPBE": 1.2}}}], "result": {"in the perfect crystal": {"carried_in_r²SCAN_by": "O as an interstitial", "activation_energy_eV": {"r²SCAN": 0.59, "PBEsol": 0.57, "RPBE": 0.47}}, "along [001]": {"carried_in_r²SCAN_by": "O as an interstitial", "activation_energy_eV": {"r²SCAN": 0.38, "PBEsol": 0.33, "RPBE": 0.31}}, "along [1-50]": {"carried_in_r²SCAN_by": "O as an interstitial", "activation_energy_eV": {"r²SCAN": 1.48, "PBEsol": 1.44, "RPBE": 1.2}}, "segregation_energy_eV_negative_if_bound": {"r²SCAN": -1.34, "PBEsol": -1.32, "RPBE": -1.13}, "easiest_top_over_the_lowest_state_in_the_perfect_crystal_eV": {"r²SCAN": -0.96, "PBEsol": -0.98, "RPBE": -0.83}, "easiest_direction_less_the_perfect_crystal_eV": {"r²SCAN": -0.21, "PBEsol": -0.24, "RPBE": -0.16}, "agreement": "The methods agree on the sign. In r²SCAN, PBEsol and RPBE the activation energy is lower along the boundary. They span 0.08 eV, or 33% of the largest.", "with_the_segregation_energy_counted": {"about": "That difference plus the segregation energy is the change in the activation energy of the flux of O, while it's dilute and in equilibrium with the perfect crystal. A strongly bound one soon fills its sites, and then gains less.", "easiest_direction_less_the_perfect_crystal_eV": {"r²SCAN": -1.56, "PBEsol": -1.56, "RPBE": -1.29}, "agreement": "The methods agree on the sign. In r²SCAN, PBEsol and RPBE that flux has a lower activation energy along the boundary. They span 0.27 eV, or 17% of the largest."}, "log10_rates": {"about": "The common logarithm of (kT/h) exp(−E/kT), per second, with that activation energy as E. The prefactor is assumed, and entropies and correlation are left out, so it may be off by a few powers of ten.", "at_100_C": {"easiest direction": {"r²SCAN": 7.8, "PBEsol": 8.4, "RPBE": 8.7, "spread": 0.9}, "perfect crystal": {"r²SCAN": 4.9, "PBEsol": 5.2, "RPBE": 6.5, "spread": 1.6}}, "at_400_C": {"easiest direction": {"r²SCAN": 10.3, "PBEsol": 10.7, "RPBE": 10.8, "spread": 0.5}, "perfect crystal": {"r²SCAN": 8.7, "PBEsol": 8.9, "RPBE": 9.6, "spread": 0.9}}}}, "structures": {"of": "O as an interstitial, at the boundary, relaxed in r²SCAN", "cell_A": [[10.727, 0.0, 0.0], [0.0, 9.1162, 0.0], [0.0, 0.0, 24.288]], "boundary_at_z_A": 12.14, "symbols": "Cu Cu Cu Cu Cu Cu Cu Cu Cu Cu Cu Cu Cu Cu Cu Cu Cu Cu Cu Cu Cu Cu Cu Cu Cu Cu Cu Cu Cu Cu Cu Cu Cu Cu Cu Cu Cu Cu Cu Cu Cu Cu Cu Cu Cu Cu Cu Cu Cu Cu Cu Cu Cu Cu Cu Cu Cu Cu Cu Cu Cu Cu Cu Cu Cu Cu Cu Cu Cu Cu Cu Cu Cu Cu Cu Cu Cu Cu Cu Cu Cu Cu Cu Cu Cu Cu Cu Cu Cu Cu Cu Cu Cu Cu Cu Cu Cu Cu Cu Cu Cu Cu Cu Cu Cu Cu Cu Cu Cu Cu Cu Cu Cu Cu Cu Cu Cu Cu Cu Cu Cu Cu Cu Cu Cu Cu Cu Cu Cu Cu Cu Cu Cu Cu Cu Cu Cu Cu Cu Cu Cu Cu Cu Cu Cu Cu Cu Cu Cu Cu Cu Cu Cu Cu Cu Cu Cu Cu Cu Cu Cu Cu Cu Cu Cu Cu Cu Cu Cu Cu Cu Cu Cu Cu Cu Cu Cu Cu Cu Cu Cu Cu Cu Cu Cu Cu Cu Cu Cu Cu Cu Cu Cu Cu Cu Cu Cu Cu Cu Cu Cu Cu Cu Cu O", "lowest_form_A": [[2.68, 0.61, 0.0], [0.89, 7.96, 0.0], [2.68, 6.13, 0.0], [0.89, 4.29, 0.0], [2.68, 2.72, 1.16], [0.89, 0.92, 1.52], [2.68, 8.12, 1.77], [0.89, 6.4, 1.9], [0.89, 6.4, 22.39], [2.68, 8.12, 22.52], [0.89, 0.92, 22.77], [2.68, 2.72, 23.13], [6.26, 0.61, 0.0], [4.47, 7.96, 0.0], [6.26, 6.13, 0.0], [4.47, 4.29, 0.0], [6.26, 2.72, 1.16], [4.47, 0.92, 1.52], [6.26, 8.12, 1.77], [4.47, 6.4, 1.9], [4.47, 6.4, 22.39], [6.26, 8.12, 22.52], [4.47, 0.92, 22.77], [6.26, 2.72, 23.13], [9.83, 0.61, 0.0], [8.04, 7.96, 0.0], [9.83, 6.13, 0.0], [8.04, 4.29, 0.0], [9.83, 2.72, 1.16], [8.04, 0.92, 1.52], [9.83, 8.12, 1.77], [8.04, 6.4, 1.9], [8.04, 6.4, 22.39], [9.83, 8.12, 22.52], [8.04, 0.92, 22.77], [9.83, 2.72, 23.13], [2.68, 4.81, 2.24], [0.9, 3.09, 2.74], [2.68, 1.22, 3.15], [0.9, 8.52, 3.48], [2.68, 6.79, 3.8], [0.9, 5.12, 4.11], [2.68, 3.39, 4.44], [0.9, 1.6, 4.81], [2.69, 8.92, 5.19], [0.9, 7.17, 5.58], [2.69, 5.42, 5.91], [0.9, 3.7, 6.21], [2.69, 1.96, 6.53], [0.9, 0.22, 6.9], [2.7, 7.55, 7.28], [0.9, 5.75, 7.66], [2.7, 4.0, 8.02], [0.9, 2.33, 8.32], [2.7, 0.61, 8.62], [0.9, 7.95, 8.94], [2.71, 6.08, 9.31], [0.9, 4.32, 9.79], [2.7, 2.68, 10.21], [0.9, 0.99, 10.37], [2.69, 8.24, 10.6], [0.9, 6.52, 10.86], [0.9, 8.53, 12.16], [2.71, 1.14, 12.16], [0.9, 2.87, 12.18], [2.89, 4.75, 12.47], [0.9, 6.4, 13.31], [2.7, 8.17, 13.67], [0.9, 0.98, 13.94], [2.7, 2.69, 14.1], [0.9, 4.29, 14.54], [2.72, 6.02, 14.9], [0.9, 7.87, 15.29], [2.69, 0.57, 15.65], [0.9, 2.3, 15.99], [2.7, 3.98, 16.29], [0.9, 5.73, 16.61], [2.69, 7.51, 16.98], [0.9, 0.17, 17.36], [2.69, 1.94, 17.75], [0.9, 3.68, 18.08], [2.68, 5.41, 18.38], [0.9, 7.15, 18.71], [2.68, 8.9, 19.09], [0.9, 1.58, 19.47], [2.68, 3.37, 19.85], [0.9, 5.11, 20.19], [2.68, 6.78, 20.49], [0.9, 8.51, 20.81], [2.68, 1.21, 21.14], [0.9, 3.07, 21.54], [2.68, 4.81, 22.05], [6.26, 4.81, 2.24], [4.47, 3.08, 2.74], [6.26, 1.21, 3.14], [4.47, 8.52, 3.48], [6.26, 6.79, 3.8], [4.47, 5.12, 4.1], [6.26, 3.38, 4.44], [4.48, 1.59, 4.81], [6.26, 8.92, 5.2], [4.48, 7.16, 5.58], [6.26, 5.42, 5.91], [4.48, 3.69, 6.21], [6.26, 1.96, 6.54], [4.48, 0.2, 6.92], [6.26, 7.52, 7.31], [4.5, 5.73, 7.68], [6.26, 4.0, 8.02], [4.48, 2.33, 8.32], [6.26, 0.59, 8.65], [4.48, 7.9, 8.98], [6.26, 6.02, 9.43], [4.46, 4.3, 9.89], [6.27, 2.71, 10.23], [4.49, 0.98, 10.37], [6.26, 8.18, 10.63], [4.42, 6.39, 10.99], [4.48, 8.49, 12.14], [6.27, 1.12, 12.15], [4.53, 2.94, 12.15], [6.26, 4.82, 11.99], [4.57, 6.39, 13.32], [6.27, 8.2, 13.68], [4.48, 0.96, 13.94], [6.27, 2.66, 14.08], [4.51, 4.29, 14.42], [6.26, 6.04, 14.98], [4.48, 7.89, 15.32], [6.26, 0.58, 15.66], [4.48, 2.3, 15.98], [6.26, 3.98, 16.28], [4.47, 5.72, 16.63], [6.26, 7.52, 17.01], [4.47, 0.19, 17.38], [6.26, 1.94, 17.76], [4.48, 3.68, 18.09], [6.26, 5.41, 18.38], [4.47, 7.15, 18.72], [6.26, 8.91, 19.1], [4.47, 1.58, 19.48], [6.26, 3.37, 19.85], [4.47, 5.11, 20.19], [6.26, 6.78, 20.49], [4.47, 8.51, 20.81], [6.26, 1.21, 21.14], [4.47, 3.08, 21.55], [6.26, 4.81, 22.05], [9.83, 4.81, 2.24], [8.05, 3.08, 2.74], [9.83, 1.22, 3.15], [8.04, 8.52, 3.48], [9.83, 6.79, 3.8], [8.05, 5.12, 4.1], [9.83, 3.39, 4.44], [8.04, 1.59, 4.81], [9.83, 8.92, 5.19], [8.04, 7.16, 5.58], [9.83, 5.42, 5.91], [8.05, 3.69, 6.21], [9.83, 1.96, 6.53], [8.04, 0.2, 6.92], [9.83, 7.55, 7.28], [8.03, 5.73, 7.68], [9.83, 4.0, 8.02], [8.04, 2.32, 8.32], [9.83, 0.61, 8.62], [8.04, 7.9, 8.98], [9.82, 6.08, 9.31], [8.07, 4.3, 9.89], [9.83, 2.68, 10.21], [8.04, 0.98, 10.37], [9.84, 8.23, 10.6], [8.1, 6.39, 10.99], [8.05, 8.49, 12.14], [9.82, 1.14, 12.16], [8.01, 2.94, 12.15], [9.65, 4.75, 12.48], [7.96, 6.39, 13.32], [9.83, 8.17, 13.67], [8.05, 0.96, 13.94], [9.83, 2.69, 14.1], [8.02, 4.29, 14.42], [9.81, 6.01, 14.89], [8.05, 7.89, 15.32], [9.84, 0.57, 15.65], [8.05, 2.3, 15.98], [9.83, 3.98, 16.29], [8.06, 5.72, 16.63], [9.84, 7.51, 16.98], [8.05, 0.19, 17.38], [9.84, 1.94, 17.76], [8.05, 3.68, 18.09], [9.84, 5.41, 18.38], [8.05, 7.15, 18.72], [9.84, 8.9, 19.09], [8.05, 1.58, 19.48], [9.84, 3.37, 19.85], [8.05, 5.11, 20.19], [9.84, 6.78, 20.49], [8.05, 8.51, 20.81], [9.84, 1.21, 21.14], [8.05, 3.08, 21.55], [9.83, 4.81, 22.05], [0.9, 4.88, 11.89]], "top_of_the_easiest_route_A": [[2.68, 0.61, 0.0], [0.89, 7.96, 0.0], [2.68, 6.13, 0.0], [0.89, 4.29, 0.0], [2.68, 2.72, 1.16], [0.89, 0.92, 1.52], [2.68, 8.12, 1.77], [0.89, 6.4, 1.9], [0.89, 6.4, 22.39], [2.68, 8.12, 22.52], [0.89, 0.92, 22.77], [2.68, 2.72, 23.13], [6.26, 0.61, 0.0], [4.47, 7.96, 0.0], [6.26, 6.13, 0.0], [4.47, 4.29, 0.0], [6.26, 2.72, 1.16], [4.47, 0.92, 1.52], [6.26, 8.12, 1.77], [4.47, 6.4, 1.9], [4.47, 6.4, 22.39], [6.26, 8.12, 22.52], [4.47, 0.92, 22.77], [6.26, 2.72, 23.13], [9.83, 0.61, 0.0], [8.04, 7.96, 0.0], [9.83, 6.13, 0.0], [8.04, 4.29, 0.0], [9.83, 2.72, 1.16], [8.04, 0.92, 1.52], [9.83, 8.12, 1.77], [8.04, 6.4, 1.9], [8.04, 6.4, 22.39], [9.83, 8.12, 22.52], [8.04, 0.92, 22.77], [9.83, 2.72, 23.13], [2.68, 4.81, 2.24], [0.9, 3.07, 2.74], [2.68, 1.21, 3.15], [0.9, 8.51, 3.48], [2.68, 6.78, 3.8], [0.89, 5.11, 4.1], [2.69, 3.37, 4.44], [0.9, 1.57, 4.82], [2.69, 8.9, 5.21], [0.9, 7.15, 5.56], [2.69, 5.42, 5.9], [0.89, 3.68, 6.2], [2.69, 1.93, 6.53], [0.9, 0.17, 6.92], [2.69, 7.51, 7.32], [0.89, 5.74, 7.63], [2.69, 3.98, 7.96], [0.88, 2.27, 8.28], [2.69, 0.59, 8.66], [0.9, 7.87, 8.99], [2.7, 6.02, 9.36], [0.73, 4.27, 9.64], [2.69, 2.71, 10.18], [0.91, 0.98, 10.37], [2.69, 8.18, 10.63], [0.83, 6.32, 11.01], [0.91, 8.48, 12.14], [2.69, 1.15, 12.14], [0.86, 3.0, 12.17], [2.82, 4.85, 12.74], [0.89, 6.43, 13.37], [2.71, 8.19, 13.67], [0.91, 0.98, 13.91], [2.71, 2.69, 14.1], [0.9, 4.31, 14.44], [2.73, 6.06, 14.93], [0.91, 7.92, 15.33], [2.7, 0.59, 15.65], [0.91, 2.32, 15.97], [2.7, 4.0, 16.28], [0.9, 5.74, 16.6], [2.69, 7.53, 17.0], [0.9, 0.2, 17.38], [2.69, 1.95, 17.75], [0.9, 3.7, 18.08], [2.69, 5.42, 18.38], [0.9, 7.16, 18.71], [2.69, 8.92, 19.09], [0.9, 1.59, 19.48], [2.68, 3.38, 19.85], [0.9, 5.12, 20.19], [2.68, 6.79, 20.49], [0.9, 8.52, 20.81], [2.68, 1.22, 21.14], [0.9, 3.08, 21.55], [2.68, 4.81, 22.05], [6.26, 4.81, 2.24], [4.47, 3.07, 2.74], [6.26, 1.21, 3.14], [4.47, 8.51, 3.48], [6.25, 6.78, 3.8], [4.47, 5.11, 4.1], [6.26, 3.37, 4.43], [4.47, 1.57, 4.82], [6.25, 8.9, 5.2], [4.47, 7.15, 5.58], [6.25, 5.41, 5.9], [4.49, 3.68, 6.2], [6.26, 1.93, 6.54], [4.47, 0.18, 6.93], [6.26, 7.51, 7.31], [4.49, 5.72, 7.68], [6.28, 3.98, 8.01], [4.48, 2.32, 8.32], [6.25, 0.57, 8.66], [4.48, 7.87, 9.01], [6.29, 6.03, 9.4], [4.56, 4.29, 9.84], [6.29, 2.69, 10.24], [4.47, 1.0, 10.38], [6.28, 8.18, 10.64], [4.51, 6.37, 11.02], [4.49, 8.51, 12.14], [6.28, 1.14, 12.15], [4.52, 2.96, 12.16], [6.28, 4.8, 12.07], [4.6, 6.43, 13.35], [6.27, 8.24, 13.7], [4.48, 0.98, 13.93], [6.28, 2.69, 14.06], [4.53, 4.31, 14.46], [6.29, 6.07, 15.0], [4.49, 7.92, 15.34], [6.28, 0.61, 15.66], [4.49, 2.32, 15.98], [6.28, 3.99, 16.29], [4.49, 5.74, 16.64], [6.28, 7.55, 17.02], [4.48, 0.21, 17.39], [6.27, 1.95, 17.76], [4.48, 3.69, 18.09], [6.27, 5.42, 18.39], [4.48, 7.17, 18.72], [6.27, 8.92, 19.1], [4.47, 1.59, 19.48], [6.26, 3.38, 19.85], [4.47, 5.12, 20.18], [6.26, 6.79, 20.49], [4.47, 8.52, 20.81], [6.26, 1.22, 21.14], [4.47, 3.08, 21.55], [6.26, 4.81, 22.05], [9.83, 4.81, 2.24], [8.05, 3.08, 2.74], [9.83, 1.21, 3.15], [8.04, 8.51, 3.48], [9.83, 6.78, 3.79], [8.04, 5.11, 4.1], [9.83, 3.37, 4.44], [8.04, 1.57, 4.81], [9.83, 8.9, 5.19], [8.04, 7.15, 5.57], [9.82, 5.42, 5.89], [8.04, 3.67, 6.19], [9.82, 1.92, 6.53], [8.04, 0.18, 6.92], [9.83, 7.53, 7.28], [8.03, 5.73, 7.65], [9.79, 3.97, 7.96], [8.04, 2.29, 8.32], [9.84, 0.56, 8.64], [8.05, 7.88, 8.99], [9.81, 6.06, 9.32], [8.07, 4.29, 9.87], [9.81, 2.65, 10.21], [8.05, 0.95, 10.37], [9.85, 8.16, 10.63], [8.1, 6.36, 11.01], [8.06, 8.5, 12.16], [9.86, 1.14, 12.15], [8.06, 2.96, 12.14], [9.75, 4.84, 12.44], [7.97, 6.42, 13.33], [9.84, 8.2, 13.68], [8.07, 0.99, 13.92], [9.85, 2.72, 14.06], [8.03, 4.3, 14.41], [9.81, 6.04, 14.91], [8.06, 7.91, 15.33], [9.85, 0.6, 15.64], [8.06, 2.33, 15.97], [9.84, 4.0, 16.28], [8.07, 5.73, 16.64], [9.85, 7.53, 16.99], [8.06, 0.21, 17.38], [9.84, 1.95, 17.75], [8.06, 3.69, 18.09], [9.85, 5.42, 18.38], [8.06, 7.16, 18.72], [9.84, 8.92, 19.09], [8.06, 1.59, 19.48], [9.84, 3.38, 19.85], [8.05, 5.12, 20.19], [9.84, 6.79, 20.49], [8.05, 8.52, 20.81], [9.84, 1.22, 21.14], [8.05, 3.08, 21.55], [9.83, 4.81, 22.05], [2.08, 4.61, 10.98]]}, "run_times": ["search for forms and paths on the learned potential PET-MAD, 13 runs (108 to 205 atoms): 3 to 904 s each on 8 vCPUs (AMD EPYC, Intel Xeon).", "search for forms and paths on the learned potential PET-MAD (205 atoms): 6,774 s on 16 vCPUs (AMD EPYC).", "force constants on the learned potential PET-MAD, from which DFT's optimiser starts, 19 runs (204 to 205 atoms): 58 to 135 s each on 8 vCPUs (AMD EPYC, Intel Xeon).", "r²SCAN relaxations of forms, paths and saddles in the DFT code, 10 runs (204 to 205 atoms): 300 to 896 s each on 16 vCPUs (AMD EPYC, AMD EPYC 9755, Intel Xeon 6975P-C, Intel Xeon Platinum 8488C).", "r²SCAN single point, with a search for lower electronic states, in the DFT code (204 atoms): 1,287 s on 32 vCPUs (Intel Xeon 6975P-C).", "PBEsol stresses of the perfect crystal, for its lattice, in the DFT code (1 atoms): 4 s on 16 vCPUs (AMD EPYC).", "PBEsol single point, with a search for lower electronic states, in the DFT code, 8 runs (108 to 205 atoms): 23 to 51 s each on one H100.", "RPBE stresses of the perfect crystal, for its lattice, in the DFT code (1 atoms): 5 s on 16 vCPUs (AMD EPYC).", "RPBE single point, with a search for lower electronic states, in the DFT code, 8 runs (108 to 205 atoms): 26 to 51 s each on one H100.", "r²SCAN relaxations of forms, paths and saddles in the DFT code, 17 runs (205 atoms): 10 to 86 s each on one H100.", "r²SCAN single point, with a search for lower electronic states, in the DFT code, 17 runs (108 to 205 atoms): 37 to 84 s each on one H100.", "r²SCAN relaxations of forms, paths and saddles in the DFT code, 4 runs (108 to 109 atoms): 211 to 590 s each on 8 vCPUs (AMD EPYC, Intel Xeon).", "r²SCAN single point, with a search for lower electronic states, in the DFT code (108 atoms): 441 s on 16 vCPUs (AMD EPYC).", "PBEsol single point, with a search for lower electronic states, in the DFT code (108 atoms): 281 s on 16 vCPUs (AMD EPYC).", "RPBE single point, with a search for lower electronic states, in the DFT code (108 atoms): 298 s on 16 vCPUs (AMD EPYC)."]}